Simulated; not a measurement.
{"formula": "CuAsTe2", "space_group": "Pnma", "property": "band gap", "method": {"name": "HSE06, without phonons or spin–orbit coupling, but for the values that name the coupling", "program": "dft", "known_error": "In our tests on 80 compounds of Cu or Ag, HSE06 missed the measured gap by 0.35 eV on average, and was usually too narrow."}, "notes": ["HSE06's band edges were sought on its k-mesh, at points where the ground state's bands lie at or near their edges, and where its own levels pointed to a narrower gap. So a place that symmetry doesn't fix is usually taken from those bands, and is only rough.", "The change that spin–orbit coupling makes to the gap is from HSE06 made self-consistent with it.", "Coordinates of k are in the reciprocal axes of the conventional cell."], "caution": "The crystal's structure or ground state is in some doubt; see the notes after the results.", "values": {"band_gap_eV": 0.7, "gap_type": "indirect", "valence_top_at": "near k = (0, 0.08, 0.44)", "conduction_bottom_at": "near k = (0.43, 0, 0)", "least_direct_gap_eV": 0.84, "least_direct_gap_at": "near k = (0.18, 0, 0)", "band_gap_with_spin_orbit_eV": 0.55, "least_direct_gap_with_spin_orbit_eV": 0.7}, "structure": {"cell": {"a": 6.639, "b": 4.127, "c": 15.531}, "sites": [["As", "4c", 0.2468, 0.25, 0.0653], ["Cu", "4c", 0.2441, 0.25, 0.8283], ["Te", "4c", 0.1384, 0.25, 0.4083], ["Te", "4c", 0.3631, 0.25, 0.6727]], "relaxed_in": "r²SCAN+rVV10", "starting_structure": "a guess, made by putting other elements into a structure that a learned potential had relaxed, and scaling its cell"}, "ground_state": {"method": "r²SCAN+rVV10", "program": "dft", "energy_above_hull_meV_per_atom": 39, "band_gap_eV": 0.28, "band_gap_with_spin_orbit_eV": 0.22, "magnetic_order": "none"}, "notes_on_the_results": {"notes": ["The coupling changes the ground state's gap by at most a third, and on average narrows its direct gaps by under a third of the least one, so the bands are taken not to be inverted by it.", "The remaining notes are on the crystal's structure and ground state.", "The ground state's band edges weren't searched for again with spin–orbit coupling, so its gap with that may be too wide."]}, "run_times": {"this_property": ["HSE06 single point with band energies, 3 runs (16 atoms, 32 k-points): from 33 s (bands at 6 k-points) to 39 s (bands at 7 k-points) on 32 vCPUs (AMD EPYC), summing to 1.8 min.", "HSE06 single point with band energies, 6 runs (16 atoms): from 26 s (12 k-points, bands at 8 k-points) to 45 s (24 k-points, bands at 6 k-points) on 16 vCPUs (AMD EPYC), summing to 3.3 min.", "HSE06 single point (16 atoms, 32 k-points): 22 s on 32 vCPUs (AMD EPYC).", "HSE06 single point, 2 runs (16 atoms): 20 s (12 k-points) and 30 s (24 k-points) on 16 vCPUs (AMD EPYC).", "HSE06+SOC single point with band energies, 3 runs (16 atoms, 24 k-points): from 3.8 min (bands at 7 k-points) to 4.0 min (bands at 6 k-points) on 32 vCPUs (AMD EPYC), summing to 12 min.", "Together these used 8.5 vCPU-hours."]}}